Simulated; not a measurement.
{"formula": "MgIn4", "space_group": "P4/mmm", "property": "Bader charges", "method": {"name": "r²SCAN, with Bader's analysis of the density", "program": "our DFT code", "known_error": "In our tests on over 100 crystals, our DFT code's and VASP's mean charges of an element differed by 0.01 e in the median, and by about 0.3 e at most, in perchlorates, where our DFT code's match a calculation with all the electrons."}, "notes": ["Sites are numbered by element in the order of the structure's list, and are given only where an element's atoms differ by 0.05 e or more.", "A Bader charge is not an oxidation state: in a salt it's usually smaller, and in an alloy it also counts how the atoms share the space.", "Our own script averages the atoms' charges, and gives any maximum of the density on a bond between two like atoms of a non-metal or metalloid to those atoms.", "Electrons between the atoms, as in an electride, count as an atom's unless the density has a maximum there."], "structure": {"cell": {"a": 4.559, "c": 23.765}, "sites": [["Mg", "2g", 0, 0, 0.2047], ["Mg", "2g", 0, 0, 0.4017], ["In", "1a", 0, 0, 0], ["In", "1c", 0.5, 0.5, 0], ["In", "2e", 0, 0.5, 0.5], ["In", "2h", 0.5, 0.5, 0.2049], ["In", "2h", 0.5, 0.5, 0.4017], ["In", "4i", 0, 0.5, 0.106], ["In", "4i", 0, 0.5, 0.3029]], "relaxed_in": "r²SCAN", "starting_structure": "a guess, made by putting other elements into another crystal's structure, and relaxing or resizing it with learned potentials"}, "values": {"mean_charges_e": {"Mg": 1.44, "In": -0.36}, "charges_of_unlike_sites_e": {"In1": 0.03, "In2": 0.01, "In3": -0.46, "In4": -0.56, "In5": -0.53, "In6": -0.22, "In7": -0.45}, "mean_basin_volumes_Å3": {"Mg": 8.5, "In": 28.7}}, "ground_state": {"method": "r²SCAN", "program": "our DFT code", "energy_above_hull_meV_per_atom": 20, "magnetic_order": "none"}, "run_times": {"this_property": ["Our DFT code, r²SCAN single point with Bader charges (20 atoms, 196 k-points): 26 s on 16 vCPUs (AMD EPYC)."]}}